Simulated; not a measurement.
{"series": "Adsorption of compounds of Al on Ru(0001), with a full layer of H in fcc hollows, beyond DFT", "what_changes": "the ligands", "about": "These values are gathered from the members' own records, and the series may have further members that aren't given here. A pair of members is compared in the methods that have both. The methods disagree on it if two put it in opposite orders, each by more than any stated margin, and it's otherwise too close to tell if one is within that margin. Signs are counted likewise. A percentage is null where the mean size is within the margin. Agreement between methods doesn't show that they're right.", "quantities": [{"quantity": "adsorption energy, in eV", "methods_and_checks": ["Plane-wave PAW DFT, with one adsorbate in a periodic slab's cell. A learned potential proposed the poses, r²SCAN+rVV10 relaxed the best, and the other functionals took its lowest structure, which they relaxed again on metals and left as it was elsewhere, so another form may be lower in them. Each value is for the lowest structure found in which the adsorbate stays whole, counted from the clean slab and the free adsorbate, and is negative for binding. A member that reacted in every start, or in effect in its lowest structure, is missing. Reactions weren't searched for and no barrier was calculated, so a member with no remark on a lower product may be only metastable too. Members can also differ in their cell, as each one's coverage shows, and unlike surfaces in their slab's thickness and in how fully they're ended. The methods beyond DFT are single points on r²SCAN+rVV10's structures. The RPA takes the whole slab and PBEsol's orbitals, and rSE adds renormalised single excitations. A CCSD(T)-corrected value is RPA+rSE's on the slab, or failing that r²SCAN+rVV10's, plus CCSD(T)'s difference from it on a capped cluster."], "members": [{"member": "AlCl3", "note": "1.0 per nm²; Al bonded to the surface's Ru at 2.78 Å; counted from the monomer, though its vapour can be largely dimers; in r²SCAN+rVV10 its class is unchecked against measurements; in RPA its class is unchecked against measurements", "RPA": -0.4, "r²SCAN+rVV10": -0.75, "rev-vdW-DF2": -0.6, "vdW-DF2": -0.42}, {"member": "AlMe2Cl", "note": "1.0 per nm²; no bond to the surface; counted from the monomer, though its vapour can be largely dimers; in r²SCAN+rVV10 its class is unchecked against measurements; in RPA its class is unchecked against measurements", "RPA": -0.39, "r²SCAN+rVV10": -0.6, "rev-vdW-DF2": -0.5, "vdW-DF2": -0.46}, {"member": "AlMe3", "note": "1.0 per nm²; no bond to the surface; counted from the monomer, though its vapour can be largely dimers; in r²SCAN+rVV10 its class is unchecked against measurements; in RPA its class is unchecked against measurements", "RPA": -0.38, "r²SCAN+rVV10": -0.61, "rev-vdW-DF2": -0.5, "vdW-DF2": -0.47}], "agreement": {"margin": 0.05, "all methods": {"on_each_member's_sign": {"agree": 3, "disagree": 0}, "on_each_pair's_order": {"agree": 0, "disagree": 0, "too_close_to_tell": 3}}, "r²SCAN+rVV10 against RPA": {"on_each_member's_sign": {"agree": 3, "disagree": 0}, "on_each_pair's_order": {"agree": 0, "disagree": 0, "too_close_to_tell": 3}, "mean_difference": -0.263, "mean_absolute_difference_as_percent_of_the_mean_size": 67.5, "mean_absolute_difference_in_changes_between_members_as_percent_of_their_mean_size": null}, "rev-vdW-DF2 against RPA": {"on_each_member's_sign": {"agree": 3, "disagree": 0}, "on_each_pair's_order": {"agree": 0, "disagree": 0, "too_close_to_tell": 3}, "mean_difference": -0.143, "mean_absolute_difference_as_percent_of_the_mean_size": 36.8, "mean_absolute_difference_in_changes_between_members_as_percent_of_their_mean_size": null}, "vdW-DF2 against RPA": {"on_each_member's_sign": {"agree": 3, "disagree": 0}, "on_each_pair's_order": {"agree": 0, "disagree": 0, "too_close_to_tell": 3}, "mean_difference": -0.06, "mean_absolute_difference_as_percent_of_the_mean_size": 15.4, "mean_absolute_difference_in_changes_between_members_as_percent_of_their_mean_size": null}}}]}